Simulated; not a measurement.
{"material": "P6₃/mmc PtSn(10-10) on P6₃/mmc GaSe(0001)", "family": "metals on semiconductors and insulators", "design": {"substrate": "GaSe P6_3/mmc", "film": "PtSn", "fit": 1}, "method": "One abrupt interface between two stoichiometric slabs in vacuum, at 0 K, with the film strained to the substrate. Indices are on the axes of each space group's standard setting. Each crystal was relaxed beforehand in r²SCAN+rVV10 in VASP. The learned potential PET-MAD ranked its faces and endings, and with D3 chose the arrangement, and but for magnetic metals and some other magnets set the film's thinning and inner displacements and each slab's far face, which DFT holds as they are. r²SCAN+rVV10 in our DFT code (PAW, 480 eV, dipole correction) relaxed up to 6 Å on each side of the interface, and the same atoms of each slab alone, for up to three pairs of endings. The values are those of the pair with the highest work of separation less the cost of its two cuts, which is the potential's less what the bare slabs gain in DFT. Band edges are those of the unstrained bulk crystals in HSE06, plus any spin–orbit shift from r²SCAN in VASP, lined up by the atoms' potentials in each slab's middle, and followed to the interface along any field there.", "check_against_measurements": {"summary": "The barriers were compared with published measurements on 249 pairs, whatever face was measured and with a pair's two barriers related by its measured gap, and were 0.45 eV off for electrons and 0.53 for holes (root mean square), with the largest misses on wide gaps. Their differences between two substrates under one metal beat predicting none, though for electrons only narrowly without the gaps of over 5 eV, but those between two metals on one substrate didn't: they were 0.44 eV off against 0.38, though 70% of those measured at 0.2 eV or more had the right sign. The works were compared with those of 62 pairs, mostly from liquid drops on ceramics or glass and then raised by 28% (the median by which the solid metals' calculated surface energies exceed their liquids' measured surface tensions), and were 0.76 J/m² too high on average, most of all on nitrides, SiC and diamond, and their differences were worse than predicting none (1.04 against 0.54 J/m²). The dipole is unchecked. Where two metals' barriers were calculated to differ by 0.65 eV or more, the measured difference was typically a third of that, so a ranking of metals is the calculation's, and may not hold in real contacts. The 25 electron barriers that were calculated at 0.6 eV or less, with 1.5 eV or more for holes, were 0.5 eV too low on average. About a fifth of the library was added after this comparison: most of its magnets, ordered alloys and semimetals, every crystal of over 24 atoms, and those with Pr, Nd or a noble gas. Eleven electron barriers with those metals, seven of them Cr's, were then 0.77 eV off, or 0.43 without Cr on BN, which was 2.2 eV too low. Three more were stopped unfinished.", "properties": {"electron barrier": {"bar": "missed, with an error in a change of substrate of 0.63 eV, against a bar of 0.40 and 1.31 for predicting no change", "least_change_taken_as_resolved": "0.65 eV"}, "hole barrier": {"bar": "missed, with an error in a change of substrate of 0.80 eV, against a bar of 0.40 and 1.71 for predicting no change", "least_change_taken_as_resolved": "0.8 eV"}}, "failed": {"a barrier's change between two metals on one substrate": "an error of 0.44 eV, against a bar of 0.40 and 0.38 for predicting no change", "work of separation": "an error in a change of 1.04 J/m², against a bar of 0.45 and 0.54 for predicting no change"}}, "known_limit": "Against measurements of liquid metals on crystals with a gap, this method's works of separation did worse than predicting no change. They are those of ideal, clean faces, and can be many times the measured ones, above all on diamond, SiC and nitrides.", "warnings": ["Nothing tests how far the two crystals would react in time, or whether this interface could be grown. Other faces, endings or oxygen contents can give very different values."], "substrate": {"formula": "GaSe", "space_group": "P6_3/mmc", "lattice_lengths_A": [3.757, 3.757, 16.024], "face": "(0001)", "cells_in_the_ending": 1, "outer_planes_before_relaxing": "Se, Ga at 1.2 Å", "on_the_relaxed_bare_face": "each element's outermost atom lies at a depth of 0.0 Å for Se and 1.2 Å for Ga", "hse06_gap_eV": 1.79, "r2scan_rvv10_gap_without_spin_orbit_coupling_eV": 1.41, "spin_orbit_coupling_included": true, "bare_ionisation_energy_eV": 5.44, "bare_electron_affinity_eV": 3.64}, "film": {"formula": "PtSn", "space_group": "P6_3/mmc", "lattice_lengths_A": [4.128, 4.128, 5.466], "face": "(10-10)", "cells_in_the_ending": 1, "outer_planes_before_relaxing": "Sn, Pt₂ at 1.2 Å, Sn at 2.4 Å", "on_the_relaxed_bare_face": "each element's outermost atom lies at a depth of 0.0 Å for Sn and 1.1 Å for Pt", "note": "The lattice lengths are the unstrained crystal's, and the bare levels the strained film's.", "bare_work_function_eV": 4.5}, "fit": "5 cells of PtSn(10-10) on 9 of GaSe(0001), with [2-423] along [5-4-10], in 110.0 Å² and 188 atoms; the film is strained by +1.4% and −3.8% in the plane and +1.0% along its normal", "values": {"electron_barrier_eV": 0.6, "hole_barrier_eV": 1.2, "work_of_separation_J_per_m2": 0.29, "shortest_distance_across_A": 3.24, "interface_dipole_eV": 0.26}, "standard_errors": {}, "definitions": {"electron_barrier_eV": "The substrate's conduction edge less the Fermi level.", "hole_barrier_eV": "The Fermi level less the substrate's valence edge.", "work_of_separation_J_per_m2": "The energy to part the interface into two relaxed slabs, with the film still strained.", "shortest_distance_across_A": "The shortest distance between an atom of the substrate and one of the film.", "interface_dipole_eV": "How far joining raises the film's levels against the substrate's, from where a common vacuum level puts them."}, "search": ["the learned potential PET-MAD, with D3's dispersion, relaxed 32 placings, and has a work of separation of 0.36 J/m² for this one", "GaSe ends, before relaxing and in one cell of its face, in Se, Ga at 1.2 Å", "PtSn ends, before relaxing and in one cell of its face, in Sn, Pt₂ at 1.2 Å, Sn at 2.4 Å"], "other_endings": [], "bonding": "shortest distance across 3.24 Å (Sn–Se, the film's atom first); contacts within 1.17 times their covalent radii and 0.7 Å of both atoms' shortest: none", "structure": {"cell_A": [[-1.879, 9.762, 0.0], [-11.272, 0.0, 0.0], [0.0, 0.0, 50.4]], "symbols": "Se Ga Ga Se Se Ga Ga Se Se Ga Ga Se Se Ga Ga Se Se Ga Ga Se Se Ga Ga Se Se Ga Ga Se Se Ga Ga Se Se Ga Ga Se Se Ga Ga Se Se Ga Ga Se Se Ga Ga Se Se Ga Ga Se Se Ga Ga Se Se Ga Ga Se Se Ga Ga Se Se Ga Ga Se Se Ga Ga Se Se Ga Ga Se Se Ga Ga Se Se Ga Ga Se Se Ga Ga Se Se Ga Ga Se Se Ga Ga Se Se Ga Ga Se Se Ga Ga Se Se Ga Ga Se Sn Pt Pt Sn Sn Pt Pt Sn Sn Pt Pt Sn Sn Pt Pt Sn Sn Pt Pt Sn Sn Pt Pt Sn Sn Pt Pt Sn Sn Pt Pt Sn Sn Pt Pt Sn Sn Pt Pt Sn Sn Pt Pt Sn Sn Pt Pt Sn Sn Pt Pt Sn Sn Pt Pt Sn Sn Pt Pt Sn Sn Pt Pt Sn Sn Pt Pt Sn Sn Pt Pt Sn Sn Pt Pt Sn Sn Pt Pt Sn", "substrate_atoms": 108, "positions_from_the_learned_potential_A": [[-7.52, 2.17, 6.9], [-5.64, 1.09, 8.06], [-5.64, 1.08, 10.5], [-7.52, 2.17, 11.66], [-5.64, 1.08, 14.92], [-7.52, 2.17, 16.08], [-7.52, 2.17, 18.52], [-5.64, 1.08, 19.67], [-7.52, 2.17, 22.93], [-5.63, 1.09, 24.1], [-5.63, 1.09, 26.56], [-7.52, 2.17, 27.73], [-9.39, 5.43, 6.9], [-7.52, 4.34, 8.06], [-7.51, 4.34, 10.5], [-9.39, 5.42, 11.66], [-7.52, 4.34, 14.92], [-9.39, 5.42, 16.08], [-9.39, 5.42, 18.52], [-7.52, 4.34, 19.67], [-9.39, 5.42, 22.93], [-7.52, 4.34, 24.08], [-7.5, 4.31, 26.52], [-9.39, 5.42, 27.68], [-11.27, 8.68, 6.9], [-9.4, 7.6, 8.06], [-9.39, 7.59, 10.5], [-11.27, 8.68, 11.66], [-9.39, 7.59, 14.92], [-11.27, 8.68, 16.08], [-11.27, 8.68, 18.52], [-9.39, 7.59, 19.67], [-11.27, 8.68, 22.93], [-9.39, 7.59, 24.1], [-9.39, 7.61, 26.54], [-11.27, 8.67, 27.75], [-3.76, 2.17, 6.9], [-1.88, 1.09, 8.06], [-1.88, 1.08, 10.5], [-3.76, 2.17, 11.66], [-1.88, 1.08, 14.92], [-3.76, 2.17, 16.08], [-3.76, 2.17, 18.52], [-1.88, 1.08, 19.67], [-3.76, 2.17, 22.93], [-1.89, 1.09, 24.08], [-1.91, 1.1, 26.52], [-3.75, 2.17, 27.75], [-5.64, 5.43, 6.9], [-3.76, 4.34, 8.06], [-3.76, 4.34, 10.5], [-5.64, 5.42, 11.66], [-3.76, 4.34, 14.92], [-5.64, 5.42, 16.08], [-5.64, 5.42, 18.52], [-3.76, 4.34, 19.67], [-5.64, 5.42, 22.93], [-3.76, 4.34, 24.1], [-3.74, 4.33, 26.55], [-5.64, 5.42, 27.68], [-7.52, 8.68, 6.9], [-5.64, 7.6, 8.06], [-5.64, 7.59, 10.5], [-7.52, 8.68, 11.66], [-5.64, 7.59, 14.92], [-7.52, 8.68, 16.08], [-7.52, 8.68, 18.52], [-5.64, 7.59, 19.67], [-7.52, 8.68, 22.93], [-5.64, 7.59, 24.08], [-5.65, 7.59, 26.51], [-7.5, 8.68, 27.72], [-11.27, 2.17, 6.9], [-9.4, 1.09, 8.06], [-9.39, 1.08, 10.5], [-11.27, 2.17, 11.66], [-9.39, 1.08, 14.92], [-11.27, 2.17, 16.08], [-11.27, 2.17, 18.52], [-9.39, 1.08, 19.67], [-11.27, 2.17, 22.93], [-9.39, 1.08, 24.09], [-9.36, 1.05, 26.53], [-11.27, 2.16, 27.66], [-1.88, 5.43, 6.9], [-11.27, 4.34, 8.06], [-11.27, 4.34, 10.5], [-1.88, 5.42, 11.66], [-11.27, 4.34, 14.92], [-1.88, 5.42, 16.08], [-1.88, 5.42, 18.52], [-11.27, 4.34, 19.67], [-1.88, 5.42, 22.93], [-11.28, 4.34, 24.09], [-11.29, 4.36, 26.53], [-1.88, 5.42, 27.76], [-3.76, 8.68, 6.9], [-1.88, 7.6, 8.06], [-1.88, 7.59, 10.5], [-3.76, 8.68, 11.66], [-1.88, 7.59, 14.92], [-3.76, 8.68, 16.08], [-3.76, 8.68, 18.52], [-1.88, 7.59, 19.67], [-3.76, 8.68, 22.93], [-1.88, 7.59, 24.09], [-1.85, 7.56, 26.54], [-3.76, 8.67, 27.66], [-2.48, 4.81, 43.5], [-2.0, 2.37, 42.41], [-4.47, 3.36, 42.42], [-6.43, 1.89, 41.26], [-3.24, 2.87, 40.05], [-1.26, 4.33, 38.86], [-3.7, 5.31, 38.86], [-5.68, 3.85, 37.68], [-2.48, 4.82, 36.47], [-2.01, 2.38, 35.29], [-4.46, 3.35, 35.29], [-6.43, 1.89, 34.11], [-3.23, 2.86, 32.89], [-1.28, 4.33, 31.72], [-3.69, 5.29, 31.75], [-5.65, 3.83, 30.67], [-7.37, 6.77, 43.5], [-6.89, 4.32, 42.41], [-9.36, 5.31, 42.42], [-11.31, 3.84, 41.26], [-8.12, 4.82, 40.05], [-6.15, 6.28, 38.86], [-8.59, 7.26, 38.86], [-10.56, 5.8, 37.68], [-7.37, 6.78, 36.47], [-6.9, 4.33, 35.29], [-9.34, 5.31, 35.28], [-11.32, 3.85, 34.11], [-8.11, 4.82, 32.89], [-6.17, 6.28, 31.74], [-8.57, 7.26, 31.74], [-10.55, 5.8, 30.71], [-12.25, 8.72, 43.5], [-11.77, 6.27, 42.41], [-2.97, 7.26, 42.42], [-4.92, 5.79, 41.26], [-1.73, 6.77, 40.05], [-11.03, 8.23, 38.86], [-2.2, 9.22, 38.86], [-4.17, 7.75, 37.68], [-12.25, 8.73, 36.47], [-11.78, 6.29, 35.29], [-2.95, 7.26, 35.29], [-4.92, 5.8, 34.12], [-1.72, 6.77, 32.89], [-11.04, 8.25, 31.73], [-2.18, 9.2, 31.75], [-4.16, 7.74, 30.72], [-3.98, 0.91, 43.5], [-5.38, 8.22, 42.41], [-7.85, 9.22, 42.42], [-9.81, 7.74, 41.26], [-6.62, 8.73, 40.05], [-2.77, 0.42, 38.86], [-5.21, 1.41, 38.86], [-9.06, 9.7, 37.68], [-3.99, 0.92, 36.47], [-5.39, 8.24, 35.29], [-7.84, 9.21, 35.29], [-9.81, 7.75, 34.11], [-6.62, 8.72, 32.9], [-2.79, 0.42, 31.74], [-5.2, 1.39, 31.75], [-9.04, 9.7, 30.66], [-8.87, 2.86, 43.5], [-8.39, 0.41, 42.41], [-10.86, 1.41, 42.42], [-3.42, 9.7, 41.26], [-9.62, 0.92, 40.05], [-7.65, 2.38, 38.86], [-10.09, 3.36, 38.86], [-0.79, 1.89, 37.68], [-8.87, 2.87, 36.47], [-8.4, 0.43, 35.29], [-10.84, 1.4, 35.28], [-3.42, 9.7, 34.11], [-9.61, 0.92, 32.89], [-7.66, 2.39, 31.73], [-10.07, 3.35, 31.75], [-0.79, 1.89, 30.73]], "relaxed_positions_A": [[-7.52, 2.17, 6.9], [-5.64, 1.09, 8.06], [-5.64, 1.08, 10.5], [-7.52, 2.17, 11.66], [-5.64, 1.08, 14.92], [-7.52, 2.17, 16.08], [-7.52, 2.17, 18.52], [-5.64, 1.08, 19.67], [-7.52, 2.17, 22.93], [-5.63, 1.09, 24.11], [-5.62, 1.1, 26.55], [-7.51, 2.18, 27.7], [-9.39, 5.43, 6.9], [-7.52, 4.34, 8.06], [-7.51, 4.34, 10.5], [-9.39, 5.42, 11.66], [-7.52, 4.34, 14.92], [-9.39, 5.42, 16.08], [-9.39, 5.42, 18.52], [-7.52, 4.34, 19.67], [-9.39, 5.42, 22.93], [-7.51, 4.34, 24.08], [-7.49, 4.33, 26.5], [-9.37, 5.42, 27.67], [-11.27, 8.68, 6.9], [-9.4, 7.6, 8.06], [-9.39, 7.59, 10.5], [-11.27, 8.68, 11.66], [-9.39, 7.59, 14.92], [-11.27, 8.68, 16.08], [-11.27, 8.68, 18.52], [-9.39, 7.59, 19.67], [-11.27, 8.68, 22.93], [-9.39, 7.6, 24.1], [-9.39, 7.62, 26.54], [-11.27, 8.68, 27.72], [-3.76, 2.17, 6.9], [-1.88, 1.09, 8.06], [-1.88, 1.08, 10.5], [-3.76, 2.17, 11.66], [-1.88, 1.08, 14.92], [-3.76, 2.17, 16.08], [-3.76, 2.17, 18.52], [-1.88, 1.08, 19.67], [-3.76, 2.17, 22.93], [-1.88, 1.09, 24.08], [-1.9, 1.11, 26.5], [-3.74, 2.18, 27.73], [-5.64, 5.43, 6.9], [-3.76, 4.34, 8.06], [-3.76, 4.34, 10.5], [-5.64, 5.42, 11.66], [-3.76, 4.34, 14.92], [-5.64, 5.42, 16.08], [-5.64, 5.42, 18.52], [-3.76, 4.34, 19.67], [-5.64, 5.42, 22.93], [-3.75, 4.34, 24.1], [-3.74, 4.34, 26.54], [-5.64, 5.44, 27.66], [-7.52, 8.68, 6.9], [-5.64, 7.6, 8.06], [-5.64, 7.59, 10.5], [-7.52, 8.68, 11.66], [-5.64, 7.59, 14.92], [-7.52, 8.68, 16.08], [-7.52, 8.68, 18.52], [-5.64, 7.59, 19.67], [-7.52, 8.68, 22.93], [-5.64, 7.6, 24.08], [-5.65, 7.6, 26.49], [-7.49, 8.68, 27.7], [-11.27, 2.17, 6.9], [-9.4, 1.09, 8.06], [-9.39, 1.08, 10.5], [-11.27, 2.17, 11.66], [-9.39, 1.08, 14.92], [-11.27, 2.17, 16.08], [-11.27, 2.17, 18.52], [-9.39, 1.08, 19.67], [-11.27, 2.17, 22.93], [-9.39, 1.08, 24.09], [-9.36, 1.07, 26.52], [-11.26, 2.17, 27.64], [-1.88, 5.43, 6.9], [-11.27, 4.34, 8.06], [-11.27, 4.34, 10.5], [-1.88, 5.42, 11.66], [-11.27, 4.34, 14.92], [-1.88, 5.42, 16.08], [-1.88, 5.42, 18.52], [-11.27, 4.34, 19.67], [-1.88, 5.42, 22.93], [-11.27, 4.34, 24.09], [-11.28, 4.37, 26.52], [-1.88, 5.43, 27.73], [-3.76, 8.68, 6.9], [-1.88, 7.6, 8.06], [-1.88, 7.59, 10.5], [-3.76, 8.68, 11.66], [-1.88, 7.59, 14.92], [-3.76, 8.68, 16.08], [-3.76, 8.68, 18.52], [-1.88, 7.59, 19.67], [-3.76, 8.68, 22.93], [-1.88, 7.59, 24.09], [-1.85, 7.58, 26.52], [-3.75, 8.69, 27.63], [-2.5, 4.8, 43.53], [-2.02, 2.36, 42.43], [-4.49, 3.35, 42.44], [-6.44, 1.88, 41.29], [-3.25, 2.86, 40.08], [-1.28, 4.32, 38.89], [-3.72, 5.3, 38.89], [-5.69, 3.83, 37.71], [-2.5, 4.81, 36.49], [-2.04, 2.37, 35.29], [-4.47, 3.34, 35.3], [-6.44, 1.88, 34.16], [-3.26, 2.85, 32.89], [-1.29, 4.32, 31.77], [-3.72, 5.28, 31.78], [-5.67, 3.81, 30.68], [-7.38, 6.76, 43.53], [-6.9, 4.31, 42.43], [-9.37, 5.3, 42.44], [-11.33, 3.83, 41.29], [-8.14, 4.81, 40.08], [-6.16, 6.27, 38.89], [-8.6, 7.25, 38.89], [-10.58, 5.79, 37.71], [-7.38, 6.76, 36.49], [-6.92, 4.33, 35.29], [-9.35, 5.3, 35.29], [-11.34, 3.84, 34.15], [-8.14, 4.81, 32.88], [-6.18, 6.26, 31.79], [-8.6, 7.24, 31.79], [-10.59, 5.79, 30.72], [-12.27, 8.71, 43.53], [-11.79, 6.26, 42.43], [-2.99, 7.25, 42.44], [-4.94, 5.78, 41.29], [-1.75, 6.76, 40.08], [-11.05, 8.22, 38.89], [-2.22, 9.2, 38.89], [-4.19, 7.74, 37.71], [-12.27, 8.72, 36.49], [-11.8, 6.28, 35.3], [-2.96, 7.25, 35.29], [-4.94, 5.78, 34.15], [-1.75, 6.76, 32.89], [-11.05, 8.24, 31.78], [-2.21, 9.19, 31.78], [-4.19, 7.72, 30.74], [-4.0, 0.9, 43.53], [-5.4, 8.21, 42.43], [-7.87, 9.21, 42.44], [-9.82, 7.73, 41.29], [-6.63, 8.71, 40.08], [-2.78, 0.41, 38.89], [-5.22, 1.4, 38.89], [-9.07, 9.69, 37.71], [-4.0, 0.91, 36.49], [-5.42, 8.23, 35.29], [-7.85, 9.2, 35.3], [-9.83, 7.75, 34.15], [-6.65, 8.7, 32.88], [-2.8, 0.4, 31.78], [-5.23, 1.37, 31.79], [-9.07, 9.69, 30.67], [-8.89, 2.85, 43.53], [-8.4, 0.4, 42.43], [-10.88, 1.4, 42.44], [-3.44, 9.69, 41.29], [-9.64, 0.91, 40.08], [-7.67, 2.37, 38.89], [-10.11, 3.35, 38.89], [-0.81, 1.88, 37.71], [-8.89, 2.86, 36.49], [-8.42, 0.43, 35.3], [-10.85, 1.39, 35.29], [-3.44, 9.69, 34.15], [-9.63, 0.9, 32.88], [-7.67, 2.38, 31.8], [-10.1, 3.34, 31.78], [-0.82, 1.88, 30.75]], "largest_force_eV_per_A": 0.011}, "run_times": ["structure search with the learned potential PET-MAD and D3 (188 atoms): 249 s on 16 vCPUs (AMD EPYC).", "r²SCAN+rVV10 potentials and edges of a bulk crystal in our DFT code (8 atoms): 7 s on 16 vCPUs (Intel Xeon).", "HSE06 band edges of a bulk crystal in our DFT code (8 atoms): 7 s on 16 vCPUs (AMD EPYC).", "r²SCAN+rVV10 relaxation of a slab in our DFT code, 3 runs (80 to 188 atoms): 61 to 917 s each on 16 vCPUs (AMD EPYC).", "r²SCAN+rVV10 single point of a slab in our DFT code (188 atoms): 310 s on 60 vCPUs (AMD EPYC).", "r²SCAN+rVV10 single point of a slab in our DFT code, 2 runs (80 to 108 atoms): 120 to 156 s each on 16 vCPUs (AMD EPYC)."]}